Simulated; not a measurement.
{"reaction": "MoOCl4 + B(OH)(OSiH3)2 → Mo(OB(OSiH3)2)(OH)Cl4", "site": "B(OH)(OSiH3)2 stands for boron's hydroxyl. The surface is silica.", "what": "Addition across Mo=O. It breaks H–O, and makes Mo–O and H–O.", "about": "In area-selective deposition, unwanted growth often starts at a few sites or flaws of the surface that should stay bare. This is one first reaction at such a site, of a precursor, a fragment of one, an inhibitor, a co-reactant or a by-product. The second reactant is a small molecule that stands for one site of a surface, and its other groups only cap the bonds that would go on into the solid. It's free in the gas, so it lacks the solid's stiffness, crowding and neighbouring sites, and a cap that bends round and binds can set a value or a trend. Each molecule is taken as a monomer, though some dimerise, as many of Al's do. The entropies and rates are those of two free molecules, so they don't give a chance of sticking to a surface. The reaction was listed by rule, so the same pair may react faster in another way, and its molecules may never have been made. A complex may be held by a cap, and needn't be the lowest. Formulas show which atoms were joined at the start, and no multiple bonds.", "method": {"program": "PySCF 2.15.1, in Gaussian basis sets with density fitting. Elements beyond Kr have scalar-relativistic core potentials, and lighter ones no relativity.", "search": "The learned potential OrbMol-v2 searched each molecule's shapes, conformers and spins. It sought the path from random guesses with the bonds half made, and by drawing the free molecules together, and followed each saddle down on both sides. Isomers of one complex are taken to interconvert freely.", "structures": "The lowest few forms of each molecule and the lowest path's saddles were relaxed in ωB97X-D3(BJ), in def2-TZVP with def2-SVP on C and H. So were that path's intermediates, and the reactants' complex and the deepest one where the potential binds them by over 34 kJ/mol, in one whole spin. That functional also gave the harmonic vibrations (by finite differences), the dipoles, the Mayer bond orders and the Hirshfeld charges, whose free atoms are spherical, spin-restricted Hartree–Fock ones. A structure that is marked as repeated is ωB97X-V's instead, as are its vibrations.", "energies": "Single points on those structures in def2-TZVPD, with no counterpoise correction. ωB97M-V is the main method, and each molecule has the spin that is lowest in it. Open shells are unrestricted, and so is a singlet saddle, pair's complex or molecule with a partly filled d shell, where ωB97X-D3(BJ) finds that lower. Those states were tested for stability only in that functional, from which the others start. The d⁰ molecules of Cr, Ru and Os were tested too, unless a doubt says otherwise, but are taken as open shells only where all four functionals prefer that by 8 kJ/mol or more, since exact exchange favours it. Other singlet molecules are restricted and untested. r²SCAN has no exact exchange, and usually puts barriers too low. Spin–orbit coupling is left out, but for the levels of free O, OH and halogen atoms, which are from separate first-order PBE0 runs in our DFT code.", "thermal_terms": "Ideal gases at 1 bar, of rigid rotors with unscaled harmonic vibrations, each in one conformer. The entropy of modes under about 100 cm⁻¹ is damped by Grimme's formula. All the methods share these terms.", "rates": "Transition-state theory from the free reactants over each saddle, with Eckart's tunnelling. That is in series with their meeting, as hard spheres 5 Å across, and with the products' parting, by detailed balance with such a meeting (or for a single product, with its falling apart at kT/h). They're forward rates, in the limit of high pressure, with any complex in a steady state. An error of 10 kJ/mol changes one eightfold at 300 °C. The shared entropies' error can be tenfold too, and isn't in the spread."}, "known_errors": ["Against measurements on small molecules, ωB97M-V missed three of our five marks. Its reaction enthalpies are off by 7 kJ/mol on average (8%) in 27 cases with no transition metal, which passed, and by 20 (24%) in 14 with one, which missed. Its 16 rates of abstraction are off threefold on average, which passed. Its 12 other rates are off twentyfold, and their changes between like cases by 106%, which missed. The worst are its only two of transition metals: Ti(NMe2)4 with NH3 is ten million times too slow, for no known reason, and Fe(CO)4 with H2, which changes spin, 20,000 times too fast. Its 20 activation energies are off by 7 kJ/mol (42%), which missed. In that order CCSD(T), which lacks that Ti case, is off by 6%, 16%, elevenfold, eightfold and 21%. Four more cases have no calculated rate. Nearly all the rates are of silanes and germanes, and none is of Mo, W, Ru, Rh or Ir, nor of an exchange between centres, a silylation, an addition to an oxo or a transfer of O.", "In 47 random cases with a rate, most of them small, a separate search from other random starts gave one over ten times higher in 1 (2%), by 300,000 times, and over ten times lower in 2.", "DFT refines only the potential's lowest saddle for a stage, unless that fails. ", "No site's model was checked against a measurement on a surface. So a small difference between two sites may be chance."], "molecules": {"MoOCl4": {"spin": "singlet", "charges_e": ["Mo +0.82"], "dipole_D": 0.01, "symmetry_number": 4}, "B(OH)(OSiH3)2": {"spin": "singlet", "reacting_bonds": ["H–O 0.96 Å, order 0.91"], "dipole_D": 0.68, "symmetry_number": 1}, "Mo(OB(OSiH3)2)(OH)Cl4": {"spin": "singlet", "reacting_bonds": ["Mo–O 1.81 Å, order 1.10", "H–O 0.97 Å, order 0.91"], "charges_e": ["Mo +0.86"], "dipole_D": 2.98, "symmetry_number": 1}}, "the_parted_bond_in_the_product": "H–O 3.34 Å, order 0.00", "reaction_enthalpy_at_298_K_kJ_mol": {"ωB97M-V": 66.6, "PW6B95-D3(BJ)": 55.8, "PBE0-D3(BJ)": 57.0, "r²SCAN-D4": 44.8, "range": "21.8 kJ/mol, 39% of their mean size", "signs": "agree"}, "of_which_zero_point_kJ_mol": 0.8, "reaction_entropy_at_298_K_J_mol_K": -175.6, "ωB97M-V_reaction_free_energy_at_1_bar_kJ_mol": {"100 °C": 133.1, "200 °C": 151.9, "300 °C": 170.6, "400 °C": 189.2}, "paths": [{"whole_spin": "singlet", "tries": 176, "path": "The lowest found. A lower one may exist.", "stages": [{"repeated": "So it was repeated in ωB97X-V, which gave any structure and vibrations here. ", "saddle_between": "the reactants' complex and the product, by descents on the potential, whose saddle is like this one", "imaginary_mode_cm-1": "1323i", "enthalpy_over_the_free_reactants_at_298_K_kJ_mol": {"ωB97M-V": 124.7, "PW6B95-D3(BJ)": 112.3, "PBE0-D3(BJ)": 108.6, "r²SCAN-D4": 93.0, "range": "31.7 kJ/mol, 29% of their mean size", "signs": "agree"}, "of_which_zero_point_kJ_mol": -9.5, "entropy_at_298_K_J_mol_K": -182.2, "parting": ["H–O 1.31 Å, order 0.29"], "forming": ["Mo–O 2.07 Å, order 0.62", "H–O 1.14 Å, order 0.57"], "charge_on_the_first_reactants_atoms_e": 0.07, "structure_Å": "Mo 0.00 0.00 0.00; Cl -2.23 0.19 0.14; Cl 0.98 1.68 1.24; Cl -0.07 -1.17 1.96; Cl -0.06 1.53 -1.70; O 0.20 -1.40 -1.03; O 2.01 -0.43 -0.28; H 1.34 -1.35 -0.92; B 3.20 -0.14 0.40; O 3.47 -0.82 1.54; Si 4.73 -0.65 2.60; H 4.48 -1.58 3.72; H 6.01 -0.99 1.93; H 4.78 0.75 3.10; O 4.07 0.76 -0.11; Si 3.97 1.76 -1.44; H 3.09 2.91 -1.13; H 5.35 2.23 -1.71; H 3.45 1.01 -2.60"}]}], "rates": {"°C": [100, 200, 300, 400], "log10_rate_constant_cm3_per_molecule_and_s": {"ωB97M-V": [-33.0, -29.5, -27.1, -25.4], "PW6B95-D3(BJ)": [-31.2, -28.1, -26.0, -24.5], "PBE0-D3(BJ)": [-30.7, -27.7, -25.6, -24.2], "r²SCAN-D4": [-28.5, -26.0, -24.2, -23.0], "range": [4.5, 3.5, 2.9, 2.4]}, "ωB97M-V_log10_chance_per_collision": [-23.4, -19.9, -17.6, -16.0], "ωB97M-V_limited_at_300_°C_by": "a saddle", "ωB97M-V_tunnelling_factor_at_the_highest_saddle": [3.7, 2.1, 1.7, 1.4]}, "run_times": ["search over shapes, conformers and spins, with the learned potential OrbMol-v2, 3 runs (6 to 19 atoms): 31 to 229 s each on 4 vCPUs (AMD EPYC).", "ωB97X-D3(BJ) relaxations and vibrations, and single points in four functionals, in PySCF, 2 runs (6 to 13 atoms): 326 to 347 s each on 8 vCPUs (AMD EPYC).", "ωB97X-D3(BJ) relaxations and vibrations, and single points in four functionals, in PySCF (19 atoms): 3,199 s on 32 vCPUs (AMD EPYC).", "search for a reaction's path, with the learned potential OrbMol-v2, 2 runs (19 atoms): 292 to 388 s each on 16 vCPUs (AMD EPYC, Intel Xeon).", "ωB97X-D3(BJ) saddle search and vibrations, and single points in four functionals, in PySCF (19 atoms): 2,300 s on 32 vCPUs (Intel Xeon).", "ωB97X-V saddle search and vibrations, and single points in four functionals, in PySCF (19 atoms): 3,034 s on 32 vCPUs (AMD EPYC)."]}